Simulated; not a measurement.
{"formula": "Y2Ge9", "space_group": "Pmmn", "property": "orbital make-up of the electronic states", "method": {"name": "r²SCAN, with Löwdin's projections of the states", "program": "our DFT code", "known_error": "In our tests on 61 crystals, our DFT code and VASP agreed within 0.05 eV on a centre and 1 point on a share nine times in ten, but another choice of orbitals often changes a share by 10 to 60% of itself, and typically moves a centre by 0.1 eV, or by 0.3 for an early metal's d and 0.7 for a metal's p."}, "notes": ["Our DFT code projects the states on free atoms' orbitals, made orthogonal by Löwdin's method, and our own script averages over energy, so counts and shares are approximate.", "A shell's centre is the mean energy of the middle 80% of its filled states, over all its element's atoms, and its marks are the means around their 10% and 90% points. Its count includes its share of the bonds, so a formally empty shell has one too.", "Energies are from the Fermi level, and states are counted down to −17 eV. A shell may have gaps between its marks, so its centre is a mean and needn't be a level. Weight in a distant band can pull a mark far out, and the centre too.", "Densities of states are of both spins, and are converged to about 5%, except beside narrow peaks and in dips. Those at the Fermi level are averaged over about 0.1 eV, so beside a steep edge they take in its tail.", "The rest of the states lies in shells that aren't named, such as most elements' outer s, or in no orbital, as between the atoms. Most metals' empty p shells aren't projected on, so their neighbours' counts and shares take in part of that weight.", "The d shell of Y is wide enough to take in part of the neighbours' states, so its weight in the filled states and at the Fermi level can be too high."], "structure": {"origin_choice": 2, "cell": {"a": 3.935, "b": 9.447, "c": 12.276}, "sites": [["Y", "2a", 0.25, 0.25, 0.1112], ["Y", "2a", 0.25, 0.25, 0.6307], ["Ge", "2a", 0.25, 0.25, 0.8694], ["Ge", "4e", 0.25, 0.5575, 0.2335], ["Ge", "4e", 0.25, 0.5807, 0.0294], ["Ge", "4e", 0.25, 0.5788, 0.5192], ["Ge", "4e", 0.25, 0.6021, 0.72]], "relaxed_in": "r²SCAN", "starting_structure": "a guess, made by putting other elements into another crystal's structure, and relaxing or resizing it with learned potentials"}, "values": {"filled_shells": {"Y 4d": {"electrons_per_atom": 2.1, "centre_eV": -2.9, "lower_mark_eV": -8.8, "upper_mark_eV": -0.5}, "Ge 4s": {"electrons_per_atom": 1.4, "centre_eV": -8.52, "lower_mark_eV": -11.9, "upper_mark_eV": -3.2}, "Ge 4p": {"electrons_per_atom": 2.6, "centre_eV": -3.62, "lower_mark_eV": -9.2, "upper_mark_eV": -1.0}}, "states_at_the_fermi_level_per_eV_per_atom": 0.28, "mean_states_per_eV_per_atom_in_ranges_from_the_fermi_level": {"−1.5 to 0 eV": 0.37, "−0.3 to 0 eV": 0.28, "0 to 0.3 eV": 0.28, "0 to 1.5 eV": 0.33}, "shares_at_the_fermi_level_percent": {"Ge 4p": 60, "Y 4d": 23, "Ge 4s": 14, "the rest": 3}, "states_at_the_fermi_level_per_eV_per_atom_of_its_element": {"Y 4d": 0.36, "Ge 4s": 0.05, "Ge 4p": 0.21}}, "ground_state": {"method": "r²SCAN", "program": "our DFT code", "energy_above_hull_meV_per_atom": 115, "magnetic_order": "none"}, "notes_on_the_results": {"notes": ["Within 1.5 eV of the Fermi level the density of states, per eV and atom and averaged over about 0.1 eV, is highest (0.49) at the upper end of that range. Within 1.5 eV of the Fermi level it is lowest (0.25) at −0.25 eV."]}, "run_times": {"this_property": ["Our DFT code, r²SCAN single point with density of states (22 atoms, 108 k-points, 714-point k-mesh for the density of states): 73 s on 16 vCPUs (AMD EPYC)."]}}